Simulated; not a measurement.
{"what": "the As 3d XPS line, atom by atom", "series": ["the As 3d line in this stack, by the atom's bonds and depth, with typical atoms of the commonest and the most unlike bondings"], "stack": "In₀.₅Ga₀.₅P on GaAs(001)", "model": "The clean cell has 192 atoms and is 11.3 × 11.3 Å in the plane. It repeats 18 Å of GaAs and 16 Å of In₀.₅Ga₀.₅P, with no vacuum. The cell is a coherent (001) superlattice of 18 Å of GaAs and 16 Å of In₀.₅Ga₀.₅P, with GaAs's r²SCAN lattice constant in the plane (a = 5.668 Å). The In₀.₅Ga₀.₅P is compressed by 0.2%. An alloy is ordered, so that each site's four neighbours have their sublattice's mean composition, and its band edges differ somewhat from a random one's. Both interfaces have Ga–P bonds. It was built from the ideal lattices, and r²SCAN relaxed its atoms and its period.", "method": "XPS binding energies by ΔSCF in VASP 6.6.1, with plane waves to 420 eV and PAW potentials, in the screened hybrid HSE06, the meta-GGA r²SCAN and the GGA PBEsol, each self-consistent. A binding energy is the total energy with one core electron taken from one atom, less the ground state's, with the atoms held. The valence electrons relax about the hole. The hole is spherical and has no spin, and the other core electrons are frozen, so there are no multiplets, spin–orbit splittings, satellites or widths. The structures were relaxed beforehand in our DFT code's HSE06. The runs have the one k-point (¼, ¼, ¼). The electron leaves the cell, and the hole's periodic images are removed by this study's own solution of Komsa and Pasquarello's model, with the layers' calculated optical permittivities. That leaves a lone hole at its nearest interface, with the thick layer on each side going on for ever, and with any layer of under 8.5 Å between them as it is. No layer has free carriers. The PAW files are As_GW, Ga_d, In_d and P_GW. VASP's warning from BRMIX comes once, as a charged cell's run starts from neutral atoms' densities, and is harmless there. Where mixing didn't settle, a run went on by direct minimisation, and any error from FEXCP is that first try's.", "known_errors": "Against measurements, this study's HSE06 values (r²SCAN's at metals) were off on average by 0.32 eV (28.4%) in 55 shifts of atoms at interfaces or defects (with the right sign in 50 of the 51 of 0.3 eV or more), 0.33 eV (12.1%) in 16 shifts between layers (with the right sign in 16 of the 16 of 0.3 eV or more) and 0.42 eV (42% of a typical shift of 1 eV) in 38 lines counted from another element's or from a metal's Fermi level. Our marks are 25% with nine right signs in ten for each of the first two groups, and 0.5 eV for the third. By those, the first misses. Without GeO₂'s values, whose miss led us to change Ge's PAW file, the first group was 0.29 eV (26.6%) off, and the first misses. 49 more measured values have no calculated one. A measured peak's assignment to a bonding is itself often inferred, and some were measured on another shell, as Ga's and Ge's 3d. Of the shifts in the first two groups, As's 2 were 0.53 eV (54%) off. As a test of the frozen core, HSE06's shifts between gas molecules were set against all-electron ΔSCF in PySCF: As 3d was, in one shift, 0.16 eV (4%) too large. In r²SCAN, a cell of twice the area moved six shifts in three clean stacks by up to 0.04 eV (4% of a shift of 1 eV), and a 4 × 4 mesh of k-points by up to 0.01. A shift between two layers includes this model's interface dipole. Its error can only be judged from the band offsets, which have the functional's own error too.", "conventions": "A shift is positive where the binding energy is higher, and counts from a layer's mean line in the clean stack: As 3d from that of the GaAs. A mean line is that of the layer's regular inner atoms, with their mean initial state and the mean screening of up to three of them. A shift's initial-state part is that of the core's Kohn–Sham level in the ground state, and its final-state part is the rest, which comes from how the hole is screened. Each binding energy is calculated as a difference from the same line in a gas. A shift uses no measured value. The valence edge of GaAs is its bulk's, at the layer's middle in the clean stack, in each functional's own bands, and a crystal's includes spin–orbit coupling. Its distance from this cell's last filled level is our DFT code's, with r²SCAN's for PBEsol. A measurement from the Fermi level is higher by that level's height over the edge. An IAO charge is an atom's charge in our DFT code's intrinsic atomic orbitals, in HSE06, without the hole. Atoms keep their numbers in the clean stack. A depth counts from the plane that divides two layers, which an interface's own atoms can lie on either side of. Interface 1 is the (001) interface of GaAs under In₀.₅Ga₀.₅P. Interface 2 is the (001) interface of In₀.₅Ga₀.₅P under GaAs.", "mean_lines": [{"line": "As 3d", "layer": "GaAs", "inner_atoms": 32, "of_which_a_hole_counts_in_the_mean": 1, "shift_eV": "the zero", "As 3d binding energy from the valence edge of GaAs, less that of gaseous AsH₃ from the vacuum, eV": {"HSE06": -8.4, "r²SCAN": -8.27, "PBEsol": -7.94}, "standard_deviation_of_their_initial_state_shifts_in_PBEsol_eV": 0.0, "slope_of_the_layer's_initial_state_shifts_along_z_in_PBEsol_eV_per_nm": 0.0, "part of the line that is screening by the other layers, in the continuum model, eV": 0.0}], "atoms_with_a_hole": [{"atom": "As89", "place": "2.1 Å into the GaAs from interface 1", "bonds_angstrom": {"Ga81": 2.447, "Ga98": 2.452, "Ga101": 2.459, "Ga86": 2.461}, "iao_charge": -0.08, "As 3d shift, eV": {"HSE06": 0.0, "r²SCAN": 0.0, "PBEsol": 0.0}, "parts_of_PBEsol's_shift_eV": {"initial_state": -0.01, "final_state": 0.01}}, {"atom": "As43", "place": "7.7 Å into the GaAs from interface 2", "bonds_angstrom": {"Ga51": 2.454, "Ga35": 2.455, "Ga39": 2.456, "Ga55": 2.457}, "iao_charge": -0.08, "As 3d shift, eV": {"HSE06": 0.0, "r²SCAN": 0.0, "PBEsol": 0.0}, "parts_of_PBEsol's_shift_eV": {"initial_state": 0.0, "final_state": 0.0}}], "agreement_of_the_functionals_on_those_shifts": {"margin": 0.1, "all methods": {"on_each_atom's_sign": {"agree": 0, "disagree": 0, "too_close_to_tell": 2}, "on_each_pair's_order": {"agree": 0, "disagree": 0, "too_close_to_tell": 1}}, "r²SCAN against HSE06": {"on_each_atom's_sign": {"agree": 0, "disagree": 0, "too_close_to_tell": 2}, "on_each_pair's_order": {"agree": 0, "disagree": 0, "too_close_to_tell": 1}, "mean_difference": 0.0, "mean_absolute_difference_as_percent_of_the_mean_size": null, "mean_absolute_difference_in_changes_between_atoms_as_percent_of_their_mean_size": null}, "PBEsol against HSE06": {"on_each_atom's_sign": {"agree": 0, "disagree": 0, "too_close_to_tell": 2}, "on_each_pair's_order": {"agree": 0, "disagree": 0, "too_close_to_tell": 1}, "mean_difference": 0.0, "mean_absolute_difference_as_percent_of_the_mean_size": null, "mean_absolute_difference_in_changes_between_atoms_as_percent_of_their_mean_size": null}}, "PBEsol's initial-state shifts of all the As atoms, with no hole": [{"layer": "GaAs", "bonded_to": "four Ga", "atoms": 48, "mean_eV": 0.0, "range_eV": [-0.01, 0.0]}], "median minutes for one hole on 32 CPUs, with each functional starting from the last one's orbitals": {"PBEsol": 6.0, "r²SCAN": 9.0, "HSE06": 45.6}, "run_times": ["single points of the ground state in VASP, in PBEsol, then r²SCAN, then HSE06 (192 atoms): 3,134 s on 32 vCPUs (AMD EPYC).", "single points with a core hole in VASP, in PBEsol, then r²SCAN, then HSE06, 2 runs (192 atoms): 3,061 to 4,220 s each on 32 vCPUs (AMD EPYC)."]}